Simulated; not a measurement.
{"film": "amorphous In–Ga–Zn oxide (In:Ga:Zn = 1:1:4)", "defect": "one added F", "series": "Added F atoms in amorphous In–Ga–Zn oxide (In:Ga:Zn = 1:1:4), from site to site", "method": "Plane-wave PAW DFT in our DFT code, at the one k-point (¼, ¼, ¼) and at the film's own fixed lattice. r²SCAN found the structures, with the middle of a smooth cutoff at 330 eV in the searches and then at 540 eV. HSE06, DD-PBE0 and HISS are single points at those structures, at 510 eV. DD-PBE0 has 1/ε∞ = 0.272 of exact exchange, by the film's calculated ε∞, and HISS is a double range-separated hybrid. An even number of electrons was relaxed without spin, and then tested for a lower magnetic state in r²SCAN, but not in the hybrids. \"HSE06, relaxed\" is no single point, but has each structure converged again in HSE06. At each charge DFT relaxed starting structures about the site. Where a first round of those gave a form of the wanted sort, with an even number of electrons, a learned potential proposed more. The lowest form of that sort was taken, which needn't be the lowest in the cell. Where hops were searched, it then settled, step by step, into any lower minimum that it reaches with its charge kept, either over less than 0.2 eV or, if that minimum is no hop away, by a way no higher than its lowest hop. The film wasn't annealed about it. Only the ion F⁻ was searched, between the film's atoms or in the place of an O that it pushes out. The first starts lay within about 3.5 Å of the chosen O, and were followed wherever they relaxed to. A hop moves the defect by over 1.5 Å, or changes which anions are bonded to each other. It keeps its charge all the way, and in r²SCAN has a barrier back of at least 0.15 eV. Ways on which the charge leaves for a band weren't aimed at, and don't count. A move of under 2.5 Å counts only if the ion both loses a metal and gains one. Changing places with an O was hardly searched. A hop may only cross the void that it's in, and leaving that can take several times as much, so the lowest doesn't show how mobile it is. A hop's barrier is r²SCAN's highest saddle over the start, with no zero-point energy or correction for images. Where it has several, those within 0.1 eV of that one were tested too, and some lower ones, as where its prefactor is large. Its rate adds the waiting time over any of them that lengthens the wait by a quarter or more in some method. An untested one may still be the slowest. A rate is along that one way, and counts no time in any minimum but the start. A hop's end may fall further. A single hop may be undone, so these aren't the activation energies of diffusion. Climbing-image nudged elastic bands (NEBs) ran towards the likeliest neighbouring minima. A saddle was sought at each hump, and any that converged was relaxed down both sides, until saddles, or NEBs with no hump, joined the two ends, or a few rounds had run. The lowest hops found are given, with each sort of end in turn. Rates are from harmonic transition-state theory with quantum modes and no thermal expansion, times Skodje and Truhlar's tunnelling factor for a parabolic barrier. A prefactor is one saddle's rate divided by exp(−barrier/kT), so it includes the zero-point energy, which the barrier leaves out. Every method's rate has r²SCAN's prefactor, in which any other mode within 15 cm⁻¹ of zero counts as 15. The modes are the whole cell's, at the lower cutoff. Structures and charges are r²SCAN's. A way that was still unjoined after a few rounds of NEBs was dropped, unless those put it under every joined hop, in which case more were run. In, Ga and Zn count as bonded to O, F or N within 2.65, 2.35 and 2.5 Å, and to Cl within 0.35 more. Two anions are bonded within 2.1 Å, or 2.3 with Cl. A metal's count of O leaves out an added O₂. Its bond to O is broken or made if it passes that length by 0.15 Å on both sides.", "film's_making": "The film is modelled by 6 cubic, periodic and stoichiometric cells of 156 atoms, with no surface and no hydrogen of their own. A learned potential cooled each from a melt, at 10 K/ps from 1,900 to 700 K, at no pressure. 2 more of this film's cells were dropped for beginning to crystallise. r²SCAN relaxed the cells to zero pressure, though a cube keeps a shear stress of about 1 GPa, and aged them: it put a vacancy (neutral, and +2) or a proton at each O, or a hydride beside each metal atom, relaxed, undid that and relaxed again, and kept any form that was over 0.04 eV lower with no O–O or metal–metal bond. A wider search can still find lower ones. A sputtered or ALD film isn't made so, and its structure may differ.", "known_errors": "At 14 sites of seven such defects in two compositions, r²SCAN's search was repeated with about twice the starts and paths. Two, of F and Cl in an O's place, found lower starts and hadn't ended. Of the others' 14 lowest barriers, eight stayed within 0.05 eV, and six fell, by 3 to 23%, so a lower hop is often missed. Converged again in cells four times as large, in r²SCAN at the lower cutoff, 13 barriers moved by 0.06 eV (root mean square; 4% of their mean), and one of them by about 20%. Another, which moves 26 atoms, didn't converge there. At the same structures, 94 r²SCAN barriers, none of them O₂'s, differed in VASP by 0.05 eV (root mean square; 4% of their mean), and the oxide ion's by 9%. Against the RPA at the same structures, 131 barriers of F, Cl, N₂ and the oxide ion differed by 8% in r²SCAN, 4% in HSE06, 5% in DD-PBE0 and 14% in HISS (root mean squares, over their mean of 1.3 eV). These defects' prefactors weren't tested, and nor was the harmonic approximation.", "lab_check": "We know of no measured barrier or rate that is surely this defect's, so these values are unchecked.", "cell": {"atoms": "In12 Ga12 Zn48 O84", "side_Å": 12.55, "film's_density_g/cm³": 5.7}, "site": "cell 5, site 107, an O that was chosen at random, apart from its cell's others", "charges": [{"charge": "−1", "start": {"it_is": "a fluoride ion", "its_anions": [{"atom": "F", "its_metals_(and_how_many_O_each_has)": "Zn at 2.06 Å (3 O), In at 2.16 Å (5 O), Zn at 2.48 Å (4 O)", "Bader_charge_e": -0.8}]}, "search": "21 relaxations at neighbouring places, 16 NEBs and 15 saddles, some of which may be the same", "hops": [{"hop": "F moves to another place", "its_move_Å": 3.78, "its_metals": {"kept": "Zn", "lost": "InZn", "gained": "Zn"}, "saddles_on_the_way": 2, "film's_change": {"furthest_move": "F by 3.78 Å", "move_over_0.5_Å": "1 F, 1 Zn and 1 O", "bonds_broken": "5 Zn–O", "bonds_made": "1 In–O"}, "saddle": {"its_unstable_mode_moves_most": "F", "its_anions": [{"atom": "F", "its_metals_(and_how_many_O_each_has)": "Zn at 1.95 Å (3 O)", "Bader_charge_e": -0.81}], "atoms_within_3.5_Å_of_the_moving_F_xyz": "F 0.00 0.00 0.00; Zn 1.73 0.34 0.84; O 0.58 0.23 -2.53; O 0.84 1.55 2.07; Zn 1.91 -0.99 -1.75; Zn -2.69 0.24 -0.86; O -2.57 0.80 1.03; Zn -0.63 -1.25 -2.55; In -1.04 2.39 1.51; O 3.00 0.08 -0.57; In 0.05 2.26 -2.05; O -1.07 -1.05 2.88; O -2.37 -1.45 -1.82; O -0.70 3.30 -0.31; O 2.73 -1.19 1.80", "imaginary_wavenumber_cm⁻¹": 97}, "end": {"it_is": "a fluoride ion", "its_anions": [{"atom": "F", "its_metals_(and_how_many_O_each_has)": "Zn at 2.02 Å (3 O), Zn at 2.13 Å (4 O)", "Bader_charge_e": -0.8}]}, "end_over_the_start_eV": {"r²SCAN": 0.4, "HSE06": 0.39, "DD-PBE0": 0.4, "HISS": 0.43, "HSE06, relaxed": 0.39}, "barrier_eV": {"r²SCAN": 0.69, "HSE06": 0.73, "DD-PBE0": 0.74, "HISS": 0.81, "HSE06, relaxed": 0.73}, "barrier's_range_across_methods": {"eV": 0.12, "percent_of_their_mean": 17}, "zero-point_change_eV": -0.02, "rates": {"100 °C": {"prefactor_THz": 17.0, "log10_of_the_rate_per_second": {"r²SCAN": 4.0, "HSE06": 3.4, "DD-PBE0": 3.2, "HISS": 2.3, "HSE06, relaxed": 3.4}, "range_in_decades": 1.7}, "250 °C": {"prefactor_THz": 16.0, "log10_of_the_rate_per_second": {"r²SCAN": 6.6, "HSE06": 6.2, "DD-PBE0": 6.1, "HISS": 5.4, "HSE06, relaxed": 6.2}, "range_in_decades": 1.2}, "400 °C": {"prefactor_THz": 16.0, "log10_of_the_rate_per_second": {"r²SCAN": 8.1, "HSE06": 7.8, "DD-PBE0": 7.6, "HISS": 7.1, "HSE06, relaxed": 7.7}, "range_in_decades": 0.9}}}, {"hop": "F moves to another place", "its_move_Å": 4.26, "its_metals": {"kept": "none", "lost": "InZn2", "gained": "Zn3"}, "saddles_on_the_way": 2, "film's_change": {"furthest_move": "F by 4.26 Å", "move_over_0.5_Å": "1 F, 1 O and 1 Zn", "bonds_broken": "3 Zn–O", "bonds_made": "1 In–O"}, "saddle": {"its_unstable_mode_moves_most": "F", "its_anions": [{"atom": "F", "its_metals_(and_how_many_O_each_has)": "Zn at 2.06 Å (3 O), Zn at 2.22 Å (3 O), Zn at 2.42 Å (4 O)", "Bader_charge_e": -0.81}], "atoms_within_3.5_Å_of_the_moving_F_xyz": "F 0.00 0.00 0.00; Zn 0.13 -0.06 2.06; Zn -1.98 0.30 -0.96; Zn 0.98 0.74 -2.09; Zn 2.55 -0.64 0.14; O -0.86 0.31 -2.47; O 1.70 -1.05 1.88; O -1.87 2.01 -0.18; O -1.70 -0.15 2.47; O 1.25 2.55 -1.32; O 1.13 -2.97 0.00; O 2.68 -0.20 -1.88; In -2.33 1.79 1.82; Zn -0.60 3.17 -1.24", "imaginary_wavenumber_cm⁻¹": 73}, "end": {"it_is": "a fluoride ion", "its_anions": [{"atom": "F", "its_metals_(and_how_many_O_each_has)": "Zn at 2.08 Å (4 O), Zn at 2.09 Å (3 O), Zn at 2.13 Å (4 O)", "Bader_charge_e": -0.8}]}, "end_over_the_start_eV": {"r²SCAN": 0.44, "HSE06": 0.47, "DD-PBE0": 0.48, "HISS": 0.52, "HSE06, relaxed": 0.47}, "barrier_eV": {"r²SCAN": 0.71, "HSE06": 0.74, "DD-PBE0": 0.76, "HISS": 0.81, "HSE06, relaxed": 0.74}, "barrier's_range_across_methods": {"eV": 0.1, "percent_of_their_mean": 13}, "zero-point_change_eV": -0.02, "rates": {"100 °C": {"prefactor_THz": 15.0, "log10_of_the_rate_per_second": {"r²SCAN": 3.5, "HSE06": 3.1, "DD-PBE0": 2.8, "HISS": 2.2, "HSE06, relaxed": 3.1}, "range_in_decades": 1.4}, "250 °C": {"prefactor_THz": 15.0, "log10_of_the_rate_per_second": {"r²SCAN": 6.3, "HSE06": 6.0, "DD-PBE0": 5.8, "HISS": 5.3, "HSE06, relaxed": 6.0}, "range_in_decades": 1.0}, "400 °C": {"prefactor_THz": 14.0, "log10_of_the_rate_per_second": {"r²SCAN": 7.8, "HSE06": 7.6, "DD-PBE0": 7.4, "HISS": 7.1, "HSE06, relaxed": 7.6}, "range_in_decades": 0.7}}}], "barriers_of_the_other_hops_that_were_found,_in_r²SCAN_at_the_lower_cutoff_eV": [0.96, 1.0, 1.07, 2.7]}], "note_on_the_runs": "A run of rough relaxations has up to four, with the time of all and the steps of the longest.", "run_times": ["rough r²SCAN relaxations of a search, in our DFT code, 6 runs (157 atoms): 163 to 1,571 s each on 4 vCPUs (Intel Xeon).", "rough r²SCAN bands, with their saddles and descents, in our DFT code, 16 runs (157 atoms): 162 to 4,856 s each on 4 vCPUs (AMD EPYC, Intel Xeon).", "r²SCAN saddle search and single point, in our DFT code, 2 runs (157 atoms): 157 to 350 s each on 8 vCPUs (AMD EPYC, Intel Xeon).", "single points in HSE06, DD-PBE0, HISS, with the search for lower states, in our DFT code, 4 runs (157 atoms): 655 to 859 s each on 16 vCPUs (AMD EPYC, Intel Xeon).", "HSE06 saddle search and single point, in our DFT code, 2 runs (157 atoms): 660 to 1,190 s each on 16 vCPUs (AMD EPYC, Intel Xeon).", "r²SCAN relaxation and single point, in our DFT code, 2 runs (157 atoms): 198 to 282 s each on 8 vCPUs (Intel Xeon).", "HSE06 relaxation and single point, in our DFT code, 2 runs (157 atoms): 351 to 386 s each on 16 vCPUs (AMD EPYC).", "the whole cell's rough r²SCAN force constants, by finite differences, in our DFT code, 2 runs (157 atoms): 12,133 to 13,104 s each on 4 vCPUs (AMD EPYC).", "the whole cell's rough r²SCAN force constants, by finite differences, in our DFT code (157 atoms): 171 s on one H100."]}